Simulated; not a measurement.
{"material": "P-1 CaGe₂O₅(010) on P2₁ Te₂O₅(001)", "family": "junctions of semiconductors and insulators", "design": {"substrate": "Te2O5", "film": "CaGe2O5", "fit": 1}, "method": "One abrupt interface between two stoichiometric slabs in vacuum, at 0 K, with the film strained to the substrate. Indices are on the axes of each space group's standard setting. Each crystal was relaxed beforehand in r²SCAN+rVV10 in VASP. The learned potential PET-MAD ranked its faces and endings, and with D3 chose the arrangement, and but for magnetic metals and some other magnets set the film's thinning and inner displacements and each slab's far face, which DFT holds as they are. r²SCAN+rVV10 in our DFT code (PAW, 480 eV, dipole correction) relaxed up to 6 Å on each side of the interface, and the same atoms of each slab alone, for up to three pairs of endings. The values are those of the pair with the highest work of separation less the cost of its two cuts, which is the potential's less what the bare slabs gain in DFT. Band edges are those of the unstrained bulk crystals in HSE06, plus any spin–orbit shift from r²SCAN in VASP, lined up by the atoms' potentials in each slab's middle, and followed to the interface along any field there.", "check_against_measurements": {"summary": "The valence offsets were compared with published measurements on 103 pairs, whatever face was measured, and the conduction offsets on 40, many of them derived from measured gaps. They were 0.91 and 0.93 eV off (root mean square). Half of the valence offsets were within 0.38 eV, but 19 missed by over 1 eV, and the worst by 3.9 eV. Sorted afterwards, those with a face that is said to be made neutral by a partly filled plane, or with a warning of a field, did no better than predicting no change, and those with a gap of over 6 eV were about 1.2 eV off. The work and the dipole are unchecked. About a fifth of the library was added after this comparison: most of its magnets, ordered alloys and semimetals, every crystal of over 24 atoms, and those with Pr, Nd or a noble gas.", "properties": {"valence offset": {"bar": "missed, with a mean error in a change of 0.92 eV, against a bar of 0.35 and 1.76 for predicting no change", "least_change_taken_as_resolved": "0.95 eV"}, "conduction offset": {"bar": "missed, with a mean error in a change of 0.70 eV, against a bar of 0.35 and 1.42 for predicting no change", "least_change_taken_as_resolved": "0.95 eV"}}}, "warnings": ["Nothing tests how far the two crystals would react in time, or whether this interface could be grown. Other faces, endings or oxygen contents can give very different values."], "caution": "Some of these results are doubtful; see the notes after them.", "substrate": {"formula": "Te2O5", "space_group": "P2_1", "lattice_lengths_A": [5.371, 4.681, 7.903], "face": "(001)", "cells_in_the_ending": 1, "outer_planes_before_relaxing": "O, Te at 0.8 Å, O₂ at 2.1 Å, O₂ at 3.0 Å (the cut goes through a plane of O₂, and leaves it partly filled, with O)", "on_the_relaxed_bare_face": "each element's outermost atom lies at a depth of 0.0 Å for O and 0.8 Å for Te", "hse06_gap_eV": 3.33, "r2scan_rvv10_gap_without_spin_orbit_coupling_eV": 2.56, "spin_orbit_coupling_included": true, "bare_ionisation_energy_eV": 8.28, "bare_electron_affinity_eV": 4.95}, "film": {"formula": "CaGe2O5", "space_group": "P-1", "lattice_lengths_A": [5.413, 5.526, 6.858], "face": "(010)", "cells_in_the_ending": 1, "outer_planes_before_relaxing": "O, CaGeO at 1.6 Å, O at 2.0 Å, O₂ at 2.7 Å (the cut goes through a plane of CaGeO₂, and leaves it partly filled, with O)", "on_the_relaxed_bare_face": "each element's outermost atom lies at a depth of 0.0 Å for O, 1.1 Å for Ca and 1.2 Å for Ge", "note": "The lattice lengths are the unstrained crystal's, and the bare levels the strained film's.", "hse06_gap_eV": 4.67, "r2scan_rvv10_gap_without_spin_orbit_coupling_eV": 3.48, "spin_orbit_coupling_included": true, "bare_ionisation_energy_eV": 8.74, "bare_electron_affinity_eV": 4.07}, "fit": "2 cells of CaGe₂O₅(010) on 3 of Te₂O₅(001), with [001] along [1-10], in 75.4 Å² and 254 atoms; the film is strained by +4.1% and −0.3% in the plane and −0.8% along its normal", "values": {"valence_offset_eV": -0.8, "conduction_offset_eV": 0.54, "work_of_separation_J_per_m2": 1.0, "shortest_distance_across_A": 1.99, "interface_dipole_eV": -0.34, "alignment": "straddling (type I), with the lower conduction edge in Te₂O₅ and the higher valence edge in Te₂O₅"}, "standard_errors": {}, "definitions": {"valence_offset_eV": "The film's valence edge less the substrate's.", "conduction_offset_eV": "The film's conduction edge less the substrate's.", "work_of_separation_J_per_m2": "The energy to part the interface into two relaxed slabs, with the film still strained.", "shortest_distance_across_A": "The shortest distance between an atom of the substrate and one of the film.", "interface_dipole_eV": "How far joining raises the film's levels against the substrate's, from where a common vacuum level puts them."}, "search": ["the learned potential PET-MAD, with D3's dispersion, relaxed 32 placings, and has a work of separation of 0.99 J/m² for this one", "Te₂O₅ ends, before relaxing and in one cell of its face, in O, Te at 0.8 Å, O₂ at 2.1 Å, O₂ at 3.0 Å (the cut goes through a plane of O₂, and leaves it partly filled, with O)", "CaGe₂O₅ ends, before relaxing and in one cell of its face, in O, CaGeO at 1.6 Å, O at 2.0 Å, O₂ at 2.7 Å (the cut goes through a plane of CaGeO₂, and leaves it partly filled, with O)"], "other_endings": [], "bonding": "shortest distance across 1.99 Å (Ge–O, the film's atom first); contacts within 1.17 times their covalent radii and 0.7 Å of both atoms' shortest: Ge–O 1.3 per nm² at 1.99 Å, O–Te 2.7 per nm² at 2.01–2.08 Å, Ca–O 2.7 per nm² at 2.20–2.30 Å", "structure": {"cell_A": [[4.681, 5.371, 0.0], [-9.362, 5.371, 0.0], [0.0, 0.0, 57.6]], "symbols": "O Te O O O O Te Te O O O O Te O O Te O O O O Te Te O O O O Te O O Te O O O O Te Te O O O O Te O O Te O O O O Te Te O O O O Te O O Te O O O O Te Te O O O O Te O O Te O O O O Te Te O O O O Te O O Te O O O O Te Te O O O O Te O O Te O O O O Te Te O O O O Te O O Te O O O O Te Te O O O O Te O O Ca Ge O O O O Ge Ge O O O O Ge Ca O O Ca Ge O O O O Ge Ge O O O O Ge Ca O O Ca Ge O O O O Ge Ge O O O O Ge Ca O O Ca Ge O O O O Ge Ge O O O O Ge Ca O O Ca Ge O O O O Ge Ge O O O O Ge Ca O O Ca Ge O O O O Ge Ge O O O O Ge Ca O O Ca Ge O O O O Ge Ge O O O O Ge Ca O O Ca Ge O O O O Ge Ge O O O O Ge Ca O", "substrate_atoms": 126, "positions_from_the_learned_potential_A": [[-2.92, 6.21, 6.8], [-4.41, 6.67, 7.69], [-3.73, 8.05, 8.92], [-8.94, 5.3, 9.07], [-1.68, 6.61, 9.89], [-6.29, 3.91, 9.92], [-2.85, 7.99, 10.6], [-5.21, 5.28, 10.75], [-3.95, 9.35, 11.42], [-4.0, 6.67, 11.44], [-1.89, 7.91, 12.26], [-6.04, 5.24, 12.44], [-2.33, 6.62, 13.62], [-0.69, 6.94, 14.46], [-3.03, 8.34, 14.55], [-4.67, 8.66, 15.39], [-3.7, 10.04, 16.57], [-4.24, 7.38, 16.75], [-1.62, 8.67, 17.55], [-1.63, 5.99, 17.59], [-7.53, 4.66, 18.22], [-0.5, 7.31, 18.42], [-3.97, 5.99, 19.05], [-3.96, 8.68, 19.08], [-6.58, 4.59, 19.89], [-1.36, 7.31, 20.07], [-2.33, 8.69, 21.25], [-5.37, 3.63, 22.08], [-7.71, 5.04, 22.18], [-4.67, 10.72, 23.02], [-3.71, 6.71, 24.27], [-4.24, 9.45, 24.39], [-6.37, 5.24, 25.13], [-1.54, 7.88, 25.3], [-2.88, 6.66, 25.96], [-5.21, 3.97, 26.05], [-3.9, 8.09, 26.74], [-4.05, 5.35, 26.79], [-1.97, 6.51, 27.71], [-6.11, 3.91, 27.73], [-2.35, 4.98, 28.86], [-1.01, 5.18, 30.1], [-7.6, 6.21, 6.8], [0.27, 1.3, 7.69], [0.95, 2.68, 8.92], [0.42, 5.3, 9.07], [-6.36, 6.61, 9.89], [3.07, 3.91, 9.92], [1.83, 2.62, 10.6], [4.15, 5.28, 10.75], [0.73, 3.98, 11.42], [0.68, 1.3, 11.44], [-6.57, 7.91, 12.26], [3.33, 5.24, 12.44], [-7.01, 6.62, 13.62], [-5.37, 6.94, 14.46], [1.65, 2.97, 14.55], [0.01, 3.29, 15.39], [0.98, 4.67, 16.57], [0.44, 2.01, 16.75], [-6.3, 8.67, 17.55], [-6.31, 5.99, 17.59], [1.84, 4.66, 18.22], [-5.19, 7.31, 18.42], [-8.65, 5.99, 19.05], [0.72, 3.31, 19.08], [2.78, 4.59, 19.89], [-6.04, 7.31, 20.07], [2.35, 3.32, 21.25], [-5.37, 9.0, 22.08], [1.65, 5.04, 22.18], [0.01, 5.35, 23.02], [0.99, 1.38, 24.18], [0.44, 4.05, 24.37], [2.94, 5.26, 25.21], [-6.24, 7.98, 25.15], [-7.51, 6.69, 25.85], [-5.21, 9.35, 26.06], [0.8, 2.74, 26.69], [-8.73, 5.41, 26.7], [-6.53, 6.62, 27.44], [3.34, 3.93, 27.75], [-7.0, 5.25, 28.88], [-5.52, 5.91, 29.77], [1.76, 6.21, 6.8], [0.27, 6.67, 7.69], [-3.73, 2.68, 8.92], [-4.26, 5.3, 9.07], [-1.68, 1.24, 9.89], [-1.61, 3.91, 9.92], [-2.85, 2.62, 10.6], [-0.53, 5.28, 10.75], [-3.95, 3.98, 11.42], [0.68, 6.67, 11.44], [-1.89, 2.54, 12.26], [-1.36, 5.24, 12.44], [2.35, 6.62, 13.62], [-0.69, 1.57, 14.46], [-3.03, 2.97, 14.55], [-4.67, 3.29, 15.39], [-3.7, 4.67, 16.57], [0.44, 7.38, 16.75], [-1.62, 3.3, 17.55], [3.05, 5.99, 17.59], [-2.85, 4.66, 18.22], [-0.5, 1.94, 18.42], [0.71, 5.99, 19.05], [-3.96, 3.31, 19.08], [-1.9, 4.59, 19.89], [-1.36, 1.94, 20.07], [-2.33, 3.32, 21.25], [-0.69, 3.63, 22.08], [-3.03, 5.04, 22.18], [-4.67, 5.35, 23.02], [0.95, 6.73, 24.24], [-4.24, 4.04, 24.38], [-1.75, 5.22, 25.26], [-1.56, 2.53, 25.25], [1.8, 6.66, 25.92], [-0.51, 3.94, 26.02], [-3.9, 2.73, 26.74], [0.54, 5.4, 26.74], [-1.98, 1.17, 27.63], [-1.34, 3.78, 27.75], [2.15, 5.16, 28.92], [3.48, 5.0, 30.27], [-3.36, 7.76, 50.8], [-6.9, 3.97, 49.64], [-4.34, 6.99, 49.63], [-6.13, 6.73, 49.64], [-3.95, 5.33, 49.11], [-3.97, 8.25, 48.35], [-8.24, 5.45, 48.61], [-7.24, 7.18, 48.24], [-4.83, 9.81, 47.81], [2.94, 3.57, 47.86], [-1.25, 8.71, 47.44], [-6.02, 6.33, 46.9], [-3.59, 4.85, 46.54], [-5.35, 4.73, 46.51], [-3.2, 7.3, 46.44], [-4.07, 9.65, 46.19], [-5.95, 4.55, 44.84], [-6.96, 6.73, 44.64], [-4.8, 9.42, 44.64], [-1.87, 6.58, 44.63], [-4.27, 7.77, 44.24], [-8.91, 5.4, 43.66], [-3.75, 5.29, 43.42], [-2.94, 6.95, 43.08], [-5.28, 4.26, 43.08], [-2.12, 8.61, 42.74], [-6.32, 5.82, 42.5], [-6.28, 8.81, 41.92], [-4.0, 7.32, 41.53], [-5.76, 7.16, 41.52], [-3.59, 9.86, 41.51], [-4.6, 3.98, 41.32], [-6.42, 6.97, 39.91], [-2.75, 6.46, 39.71], [-5.27, 3.79, 39.71], [-2.35, 9.0, 39.7], [-4.75, 10.19, 39.31], [-4.71, 5.13, 38.73], [-4.22, 7.71, 38.49], [-3.41, 9.37, 38.15], [-5.75, 6.68, 38.15], [-7.28, 5.66, 37.81], [-6.79, 8.24, 37.57], [-2.08, 8.55, 36.99], [-4.47, 9.74, 36.6], [-1.55, 6.9, 36.59], [-4.07, 4.23, 36.58], [-5.09, 6.39, 36.39], [-2.28, 6.72, 35.02], [-3.2, 8.95, 34.73], [-5.7, 6.17, 34.74], [-7.47, 6.07, 34.74], [-5.05, 4.58, 34.37], [-5.14, 7.57, 33.79], [-4.66, 10.05, 33.35], [-3.66, 3.64, 33.06], [-1.55, 6.46, 33.39], [-2.81, 5.39, 32.68], [-2.46, 7.95, 32.67], [-6.97, 5.52, 32.29], [-4.74, 4.1, 31.7], [-6.5, 3.91, 31.68], [-4.57, 6.54, 31.64], [-2.45, 8.93, 30.12], [1.32, 5.07, 50.8], [-2.22, 1.28, 49.64], [0.34, 4.3, 49.63], [-1.44, 4.04, 49.64], [0.73, 2.64, 49.11], [0.71, 5.56, 48.35], [-3.56, 2.77, 48.61], [-2.56, 4.5, 48.24], [-0.15, 7.12, 47.81], [-1.74, 6.26, 47.86], [3.43, 6.02, 47.44], [-1.34, 3.64, 46.9], [1.09, 2.16, 46.54], [-0.67, 2.05, 46.51], [1.48, 4.62, 46.44], [0.62, 6.96, 46.19], [-1.27, 1.87, 44.84], [-2.28, 4.04, 44.64], [-0.12, 6.74, 44.64], [2.81, 3.9, 44.63], [0.41, 5.09, 44.24], [-4.23, 2.71, 43.66], [0.93, 2.61, 43.42], [1.75, 4.27, 43.08], [-0.6, 1.58, 43.08], [2.56, 5.92, 42.74], [-1.64, 3.13, 42.5], [-1.6, 6.13, 41.92], [0.68, 4.63, 41.53], [-1.08, 4.48, 41.52], [1.09, 7.18, 41.51], [0.08, 1.29, 41.32], [-1.74, 4.29, 39.91], [1.93, 3.77, 39.71], [-0.59, 1.1, 39.71], [2.33, 6.32, 39.7], [-0.06, 7.51, 39.31], [-0.03, 2.45, 38.73], [0.46, 5.03, 38.49], [1.27, 6.69, 38.15], [-1.07, 4.0, 38.15], [-2.6, 2.97, 37.81], [-2.11, 5.55, 37.57], [2.61, 5.86, 36.99], [0.21, 7.05, 36.6], [3.13, 4.21, 36.59], [0.61, 1.54, 36.58], [-0.41, 3.68, 36.4], [2.42, 4.04, 35.0], [1.53, 6.27, 34.71], [-1.02, 3.47, 34.76], [-2.79, 3.36, 34.76], [-0.35, 1.89, 34.37], [-0.45, 4.88, 33.84], [0.02, 7.34, 33.41], [-8.41, 6.42, 33.07], [3.11, 3.81, 33.34], [1.84, 2.74, 32.66], [2.19, 5.3, 32.66], [-2.22, 2.77, 32.29], [-0.08, 1.55, 31.65], [-1.81, 1.1, 31.45], [-0.04, 3.89, 31.71], [1.75, 6.77, 30.1]], "relaxed_positions_A": [[-2.92, 6.21, 6.8], [-4.41, 6.67, 7.69], [-3.73, 8.05, 8.92], [-8.94, 5.3, 9.07], [-1.68, 6.61, 9.89], [-6.29, 3.91, 9.92], [-2.85, 7.99, 10.6], [-5.21, 5.28, 10.75], [-3.95, 9.35, 11.42], [-4.0, 6.67, 11.44], [-1.89, 7.91, 12.26], [-6.04, 5.24, 12.44], [-2.33, 6.62, 13.62], [-0.69, 6.94, 14.46], [-3.03, 8.34, 14.55], [-4.67, 8.66, 15.39], [-3.7, 10.04, 16.57], [-4.24, 7.38, 16.75], [-1.62, 8.67, 17.55], [-1.63, 5.99, 17.59], [-7.53, 4.66, 18.22], [-0.5, 7.31, 18.42], [-3.97, 5.99, 19.05], [-3.96, 8.68, 19.08], [-6.58, 4.59, 19.89], [-1.36, 7.31, 20.07], [-2.33, 8.69, 21.25], [-5.37, 3.63, 22.08], [-7.71, 5.04, 22.18], [-4.67, 10.72, 23.02], [-3.71, 6.69, 24.27], [-4.26, 9.44, 24.38], [-6.35, 5.26, 25.12], [-1.59, 7.92, 25.29], [-2.89, 6.67, 25.95], [-5.22, 3.97, 26.03], [-3.95, 8.06, 26.72], [-4.04, 5.33, 26.76], [-2.0, 6.52, 27.7], [-6.11, 3.93, 27.7], [-2.36, 4.99, 28.83], [-1.01, 5.17, 30.06], [-7.6, 6.21, 6.8], [0.27, 1.3, 7.69], [0.95, 2.68, 8.92], [0.42, 5.3, 9.07], [-6.36, 6.61, 9.89], [3.07, 3.91, 9.92], [1.83, 2.62, 10.6], [4.15, 5.28, 10.75], [0.73, 3.98, 11.42], [0.68, 1.3, 11.44], [-6.57, 7.91, 12.26], [3.33, 5.24, 12.44], [-7.01, 6.62, 13.62], [-5.37, 6.94, 14.46], [1.65, 2.97, 14.55], [0.01, 3.29, 15.39], [0.98, 4.67, 16.57], [0.44, 2.01, 16.75], [-6.3, 8.67, 17.55], [-6.31, 5.99, 17.59], [1.84, 4.66, 18.22], [-5.19, 7.31, 18.42], [-8.65, 5.99, 19.05], [0.72, 3.31, 19.08], [2.78, 4.59, 19.89], [-6.04, 7.31, 20.07], [2.35, 3.32, 21.25], [-5.37, 9.0, 22.08], [1.65, 5.04, 22.18], [0.01, 5.35, 23.02], [0.98, 1.37, 24.18], [0.42, 4.05, 24.36], [2.97, 5.29, 25.2], [-6.29, 8.01, 25.16], [-7.51, 6.69, 25.84], [-5.21, 9.35, 26.05], [0.74, 2.7, 26.67], [-8.71, 5.39, 26.67], [-6.54, 6.63, 27.43], [3.32, 3.96, 27.71], [-7.0, 5.25, 28.87], [-5.53, 5.91, 29.74], [1.76, 6.21, 6.8], [0.27, 6.67, 7.69], [-3.73, 2.68, 8.92], [-4.26, 5.3, 9.07], [-1.68, 1.24, 9.89], [-1.61, 3.91, 9.92], [-2.85, 2.62, 10.6], [-0.53, 5.28, 10.75], [-3.95, 3.98, 11.42], [0.68, 6.67, 11.44], [-1.89, 2.54, 12.26], [-1.36, 5.24, 12.44], [2.35, 6.62, 13.62], [-0.69, 1.57, 14.46], [-3.03, 2.97, 14.55], [-4.67, 3.29, 15.39], [-3.7, 4.67, 16.57], [0.44, 7.38, 16.75], [-1.62, 3.3, 17.55], [3.05, 5.99, 17.59], [-2.85, 4.66, 18.22], [-0.5, 1.94, 18.42], [0.71, 5.99, 19.05], [-3.96, 3.31, 19.08], [-1.9, 4.59, 19.89], [-1.36, 1.94, 20.07], [-2.33, 3.32, 21.25], [-0.69, 3.63, 22.08], [-3.03, 5.04, 22.18], [-4.67, 5.35, 23.02], [0.94, 6.71, 24.25], [-4.26, 4.04, 24.37], [-1.72, 5.25, 25.26], [-1.62, 2.58, 25.24], [1.8, 6.67, 25.92], [-0.52, 3.94, 26.01], [-3.95, 2.7, 26.71], [0.57, 5.37, 26.72], [-2.0, 1.19, 27.62], [-1.37, 3.8, 27.72], [2.15, 5.18, 28.92], [3.51, 5.05, 30.22], [-3.35, 7.76, 50.77], [-6.88, 3.97, 49.62], [-4.33, 6.99, 49.6], [-6.11, 6.73, 49.61], [-3.94, 5.33, 49.09], [-3.95, 8.25, 48.32], [-8.23, 5.45, 48.59], [-7.23, 7.18, 48.21], [-4.81, 9.81, 47.79], [2.96, 3.57, 47.83], [-1.24, 8.71, 47.42], [-6.01, 6.32, 46.87], [-3.57, 4.85, 46.51], [-5.34, 4.73, 46.48], [-3.19, 7.3, 46.42], [-4.05, 9.65, 46.16], [-5.94, 4.55, 44.81], [-6.95, 6.72, 44.62], [-4.78, 9.42, 44.62], [-1.86, 6.58, 44.6], [-4.26, 7.77, 44.21], [-8.9, 5.4, 43.63], [-3.74, 5.29, 43.4], [-2.92, 6.95, 43.05], [-5.26, 4.26, 43.05], [-2.11, 8.61, 42.71], [-6.31, 5.82, 42.48], [-6.27, 8.81, 41.89], [-3.99, 7.32, 41.51], [-5.74, 7.16, 41.49], [-3.58, 9.86, 41.49], [-4.59, 3.98, 41.29], [-6.41, 6.97, 39.88], [-2.74, 6.46, 39.69], [-5.26, 3.78, 39.69], [-2.33, 9.0, 39.67], [-4.73, 10.19, 39.28], [-4.69, 5.13, 38.7], [-4.21, 7.71, 38.47], [-3.4, 9.37, 38.12], [-5.74, 6.68, 38.12], [-7.27, 5.66, 37.78], [-6.78, 8.24, 37.55], [-2.06, 8.55, 36.97], [-4.46, 9.74, 36.58], [-1.54, 6.9, 36.56], [-4.06, 4.22, 36.56], [-5.08, 6.39, 36.36], [-2.26, 6.73, 34.99], [-3.17, 8.96, 34.71], [-5.68, 6.18, 34.72], [-7.46, 6.09, 34.72], [-5.04, 4.58, 34.34], [-5.12, 7.58, 33.77], [-4.63, 10.06, 33.32], [-3.64, 3.64, 33.03], [-1.53, 6.47, 33.36], [-2.8, 5.39, 32.67], [-2.44, 7.96, 32.65], [-6.95, 5.52, 32.26], [-4.72, 4.1, 31.67], [-6.47, 3.91, 31.65], [-4.57, 6.54, 31.62], [-2.42, 8.93, 30.09], [1.33, 5.07, 50.77], [-2.2, 1.28, 49.62], [0.35, 4.3, 49.6], [-1.43, 4.04, 49.61], [0.74, 2.64, 49.09], [0.73, 5.56, 48.32], [-3.55, 2.77, 48.59], [-2.55, 4.5, 48.21], [-0.13, 7.12, 47.79], [-1.72, 6.26, 47.83], [3.44, 6.02, 47.42], [-1.33, 3.64, 46.87], [1.11, 2.16, 46.51], [-0.66, 2.05, 46.48], [1.49, 4.61, 46.42], [0.63, 6.96, 46.16], [-1.26, 1.87, 44.81], [-2.27, 4.04, 44.62], [-0.1, 6.74, 44.62], [2.82, 3.9, 44.6], [0.42, 5.09, 44.21], [-4.22, 2.71, 43.63], [0.94, 2.61, 43.4], [1.76, 4.26, 43.05], [-0.58, 1.58, 43.05], [2.57, 5.92, 42.71], [-1.63, 3.13, 42.48], [-1.59, 6.13, 41.89], [0.69, 4.63, 41.51], [-1.06, 4.48, 41.49], [1.1, 7.18, 41.49], [0.09, 1.29, 41.29], [-1.73, 4.29, 39.88], [1.94, 3.77, 39.69], [-0.58, 1.1, 39.69], [2.35, 6.32, 39.67], [-0.05, 7.51, 39.28], [-0.01, 2.45, 38.7], [0.47, 5.03, 38.47], [1.28, 6.68, 38.12], [-1.06, 4.0, 38.12], [-2.58, 2.97, 37.78], [-2.1, 5.55, 37.55], [2.62, 5.86, 36.97], [0.22, 7.05, 36.58], [3.14, 4.21, 36.56], [0.62, 1.54, 36.56], [-0.4, 3.68, 36.37], [2.44, 4.06, 34.97], [1.54, 6.27, 34.69], [-1.0, 3.48, 34.74], [-2.77, 3.37, 34.73], [-0.33, 1.89, 34.35], [-0.43, 4.88, 33.81], [0.05, 7.34, 33.37], [-8.39, 6.42, 33.05], [3.14, 3.82, 33.32], [1.87, 2.74, 32.64], [2.22, 5.31, 32.63], [-2.21, 2.78, 32.26], [-0.06, 1.56, 31.63], [-1.8, 1.12, 31.43], [0.0, 3.9, 31.68], [1.73, 6.76, 30.1]], "largest_force_eV_per_A": 0.058}, "notes_on_the_results": {"warnings": ["Te₂O₅'s bare levels, and so the dipole, are those of its partly filled plane, and may be far from a real surface's. So may the line-up, where the crystals hardly bond.", "CaGe₂O₅'s bare levels, and so the dipole, are those of its partly filled plane, and may be far from a real surface's. So may the line-up, where the crystals hardly bond."]}, "run_times": ["structure search with the learned potential PET-MAD and D3 (254 atoms): 1,167 s on 16 vCPUs (AMD EPYC).", "r²SCAN+rVV10 potentials and edges of a bulk crystal in our DFT code, 2 runs (14 to 16 atoms): 7 to 13 s each on 16 vCPUs (AMD EPYC).", "HSE06 band edges of a bulk crystal in our DFT code, 2 runs (14 to 16 atoms): 16 to 17 s each on 16 vCPUs (AMD EPYC).", "r²SCAN+rVV10 relaxation of a slab in our DFT code, 3 runs (126 to 254 atoms): 145 to 871 s each on 16 vCPUs (Intel Xeon).", "r²SCAN+rVV10 single point of a slab in our DFT code, 3 runs (126 to 254 atoms): 56 to 351 s each on 16 vCPUs (AMD EPYC, Intel Xeon)."]}